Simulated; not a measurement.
{"reaction": "Pt(CH3)2(cod) + SiCl2 → Pt(SiCl2CH3)(CH3)(cod)", "what": "Insertion in the gas: SiCl2 inserts into the Pt–CH3 bond.", "abbreviations": {"cod": "1,5-cyclooctadiene, C8H12"}, "about": "One reaction of two uncharged molecules in the gas. The first is a precursor for atomic layer or chemical vapour deposition, a fragment of one or the product of its earlier exchanges, and the other a co-reactant, etchant, by-product or radical that it may meet. Such reactions run where doses overlap, and are only analogues of those on a surface. The reaction was listed by rule, so the same pair may react faster in another way, and its molecules may never have been made. Each is taken as a monomer, though some, such as BH3 and many of Al's, dimerise. Formulas show which atoms are joined, and no multiple bonds.", "method": {"program": "PySCF 2.15.1, in Gaussian basis sets with density fitting. Elements beyond Kr have scalar-relativistic core potentials, and lighter ones no relativity.", "search": "The learned potential OrbMol-v2 searched each molecule's shapes, conformers and spins. It sought the path from random guesses with the bonds half made, and by drawing the free molecules together, and followed each saddle down on both sides. Isomers of one complex are taken to interconvert freely.", "structures": "The lowest few forms of each molecule and the lowest path's saddles were relaxed in ωB97X-D3(BJ), in def2-TZVP with def2-SVP on C and H. So were that path's intermediates, and the reactants' complex and the deepest one where the potential binds them by over 34 kJ/mol, in one whole spin. That functional also gave the harmonic vibrations (by finite differences), the dipoles, the Mayer bond orders and the Hirshfeld charges, whose free atoms are spherical, spin-restricted Hartree–Fock ones.", "energies": "Single points on those structures in def2-TZVPD, with no counterpoise correction. ωB97M-V is the main method, and each molecule has the spin that is lowest in it. Open shells are unrestricted, and so is a singlet saddle, pair's complex or molecule with a partly filled d shell, where ωB97X-D3(BJ) finds that lower. Those states were tested for stability only in that functional, from which the others start. The d⁰ molecules of Cr, Ru and Os were tested too, unless a doubt says otherwise, but are taken as open shells only where all four functionals prefer that by 8 kJ/mol or more, since exact exchange favours it. Other singlet molecules are restricted and untested. r²SCAN has no exact exchange, and usually puts barriers too low. Spin–orbit coupling is left out, but for the levels of free O, OH and halogen atoms, which are from separate first-order PBE0 runs in our DFT code.", "thermal_terms": "Ideal gases at 1 bar, of rigid rotors with unscaled harmonic vibrations, each in one conformer. The entropy of modes under about 100 cm⁻¹ is damped by Grimme's formula. All the methods share these terms.", "rates": "Transition-state theory from the free reactants over each saddle, with Eckart's tunnelling. That is in series with their meeting, as hard spheres 5 Å across, and with the products' parting, by detailed balance with such a meeting (or for a single product, with its falling apart at kT/h). They're forward rates, in the limit of high pressure, with any complex in a steady state. An error of 10 kJ/mol changes one eightfold at 300 °C. The shared entropies' error can be tenfold too, and isn't in the spread."}, "known_errors": ["Against measurements on small molecules, ωB97M-V missed three of our five marks. Its reaction enthalpies are off by 7 kJ/mol on average (8%) in 27 cases with no transition metal, which passed, and by 20 (24%) in 14 with one, which missed. Its 16 rates of abstraction are off threefold on average, which passed. Its 12 other rates are off twentyfold, and their changes between like cases by 106%, which missed. The worst are its only two of transition metals: Ti(NMe2)4 with NH3 is ten million times too slow, for no known reason, and Fe(CO)4 with H2, which changes spin, 20,000 times too fast. Its 20 activation energies are off by 7 kJ/mol (42%), which missed. In that order CCSD(T), which lacks that Ti case, is off by 6%, 16%, elevenfold, eightfold and 21%. Four more cases have no calculated rate. Nearly all the rates are of silanes and germanes, and none is of Mo, W, Ru, Rh or Ir, nor of an exchange between centres, a silylation, an addition to an oxo or a transfer of O.", "In 47 random cases with a rate, most of them small, a separate search from other random starts gave one over ten times higher in 1 (2%), by 300,000 times, and over ten times lower in 2.", "DFT refines only the potential's lowest saddle for a stage, unless that fails. "], "molecules": {"Pt(CH3)2(cod)": {"spin": "singlet", "reacting_bonds": ["Pt–C 2.06 Å, order 0.93"], "charges_e": ["Pt +0.36"], "dipole_D": 3.82, "symmetry_number": 2}, "SiCl2": {"spin": "singlet", "dipole_D": 0.89, "symmetry_number": 2}, "Pt(SiCl2CH3)(CH3)(cod)": {"spin": "singlet", "reacting_bonds": ["Pt–Si 2.29 Å, order 0.91", "Si–C 1.86 Å, order 1.17"], "charges_e": ["Pt +0.25", "Si +0.21"], "dipole_D": 6.28, "symmetry_number": 1}}, "the_parted_bond_in_the_product": "Pt–C 3.62 Å, order 0.00", "reaction_enthalpy_at_298_K_kJ_mol": {"ωB97M-V": -269.2, "PW6B95-D3(BJ)": -271.9, "PBE0-D3(BJ)": -282.2, "r²SCAN-D4": -278.9, "range": "13.0 kJ/mol, 5% of their mean size", "signs": "agree"}, "of_which_zero_point_kJ_mol": 6.9, "reaction_entropy_at_298_K_J_mol_K": -174.6, "ωB97M-V_reaction_free_energy_at_1_bar_kJ_mol": {"100 °C": -203.3, "200 °C": -185.0, "300 °C": -166.8, "400 °C": -148.7}, "paths": [{"whole_spin": "singlet", "tries": 80, "path": "The lowest found. A lower one may exist.", "stages": [{"saddle_between": "the reactants' complex and the product, by descents in DFT", "imaginary_mode_cm-1": "128i", "enthalpy_over_the_free_reactants_at_298_K_kJ_mol": {"ωB97M-V": -44.7, "PW6B95-D3(BJ)": -55.7, "PBE0-D3(BJ)": -69.6, "r²SCAN-D4": -69.4, "range": "24.9 kJ/mol, 42% of their mean size", "signs": "agree"}, "of_which_zero_point_kJ_mol": 7.5, "entropy_at_298_K_J_mol_K": -194.0, "parting": ["Pt–C 2.30 Å, order 0.63"], "forming": ["Pt–Si 2.27 Å, order 0.82", "Si–C 2.49 Å, order 0.42"], "charge_on_the_first_reactants_atoms_e": 0.11, "structure_Å": "Pt 0.00 0.00 0.00; C 1.59 1.26 -1.08; H 2.61 0.89 -1.29; H 1.67 1.98 -0.26; H 1.20 1.77 -1.97; C -1.36 0.93 -1.26; H -1.25 0.64 -2.32; H -2.39 0.70 -0.95; H -1.21 2.02 -1.20; C -1.50 -0.18 1.49; H -2.49 -0.21 1.02; C -0.89 1.12 1.57; H -1.47 1.95 1.15; C 0.12 1.54 2.61; H -0.38 1.82 3.55; H 0.60 2.46 2.24; C 1.21 0.49 2.87; H 0.91 -0.19 3.68; H 2.12 0.98 3.22; C 1.56 -0.34 1.64; H 2.51 -0.11 1.15; C 1.00 -1.57 1.34; H 1.57 -2.23 0.69; C -0.13 -2.24 2.10; H 0.29 -2.77 2.97; H -0.54 -3.01 1.44; C -1.25 -1.29 2.52; H -1.05 -0.84 3.50; H -2.18 -1.87 2.64; Cl 2.80 -1.93 -1.72; Si 0.92 -1.04 -1.80; Cl 0.76 -0.54 -3.79"}], "lowest_complexes_found": [{"what": "the reactants' complex", "enthalpy_over_the_free_reactants_at_298_K_kJ_mol": {"ωB97M-V": -55.1, "PW6B95-D3(BJ)": -68.8, "PBE0-D3(BJ)": -68.5, "r²SCAN-D4": -67.1, "range": "13.7 kJ/mol, 21% of their mean size", "signs": "agree"}, "entropy_at_298_K_J_mol_K": -175.8, "parting": ["Pt–C 2.06 Å, order 0.94"], "forming": ["Pt–Si 2.67 Å, order 0.47", "Si–C 3.03 Å, order 0.05"], "charge_on_the_first_reactants_atoms_e": 0.24}]}], "rates": {"°C": [100, 200, 300, 400], "log10_rate_constant_cm3_per_molecule_and_s": {"ωB97M-V": [-10.4, -11.6, -12.3, -12.9], "PW6B95-D3(BJ)": [-9.7, -10.4, -11.3, -12.0], "PBE0-D3(BJ)": [-9.6, -9.6, -10.2, -10.9], "r²SCAN-D4": [-9.6, -9.6, -10.2, -11.0], "range": [0.8, 2.0, 2.1, 2.0]}, "ωB97M-V_log10_chance_per_collision": [-0.8, -2.0, -2.8, -3.4], "ωB97M-V_limited_at_300_°C_by": "a saddle", "ωB97M-V_tunnelling_factor_at_the_highest_saddle": [1.0, 1.0, 1.0, 1.0]}, "doubts": ["A single product has to lose its energy in collisions, so at a reactor's low pressure the rate can be far lower, or the product may fall apart in another way.", "Some of these results are doubtful; see the notes after them."], "notes_on_the_results": {"doubts": ["Its highest saddle lies below the free reactants in electronic energy, where transition-state theory overstates the rate."]}, "run_times": ["search over shapes, conformers and spins, with the learned potential OrbMol-v2, 2 runs (29 to 32 atoms): 180 to 249 s each on 16 vCPUs (AMD EPYC).", "ωB97X-D3(BJ) relaxations and vibrations, and single points in four functionals, in PySCF (29 atoms): 2,460 s on 8 vCPUs (AMD EPYC).", "search over shapes, conformers and spins, with the learned potential OrbMol-v2 (3 atoms): 10 s on 4 vCPUs (AMD EPYC).", "ωB97X-D3(BJ) relaxations and vibrations, and single points in four functionals, in PySCF (3 atoms): 74 s on 4 vCPUs (AMD EPYC).", "ωB97X-D3(BJ) relaxations and vibrations, and single points in four functionals, in PySCF (32 atoms): 7,702 s on 16 vCPUs (AMD EPYC).", "search for a reaction's path, with the learned potential OrbMol-v2 (32 atoms): 2,780 s on 16 vCPUs (AMD EPYC).", "ωB97X-D3(BJ) single points along a path, and a saddle search from its top, in PySCF (32 atoms): 14,633 s on 16 vCPUs (AMD EPYC).", "ωB97X-D3(BJ) relaxation of a complex, its vibrations, and single points in four functionals, in PySCF (32 atoms): 5,568 s on 16 vCPUs (AMD EPYC)."]}